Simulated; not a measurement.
{"formula": "ScCrPoO6", "space_group": "P-31c", "property": "band gap", "method": {"name": "HSE06, without phonons or spin–orbit coupling, but for the values that name the coupling", "program": "dft", "known_error": "In our tests on 44 magnetic insulators of 3d metals, HSE06 missed the measured gap, mostly an edge of absorption, by 0.7 eV on average, and was usually too wide."}, "notes": ["Whether the gap is direct is judged in the zone of the magnetic cell, which is twice as large as the crystal's primitive cell and folds its bands.", "HSE06 can hold up moments and open a false gap in a compound that is really a metal, as many with one d electron or a mixed valence are.", "That is with the moments along c, and is only an estimate, since a magnet's band edges may be other states in the two methods.", "The remaining notes are on the crystal's structure and ground state.", "Nearly all the compounds of Po from which the hull is built are copies of like elements' compounds, so a missing competing phase is likelier than usual.", "r²SCAN can choose the wrong magnetic order, or give one to a crystal that really has none."], "caution": "The crystal's structure or ground state is in some doubt; see the notes after the results.", "structure": {"cell": {"a": 5.203, "c": 9.029}, "sites": [["Sc", "2b", 0, 0, 0], ["Cr", "2c", "1/3", "2/3", 0.25], ["Po", "2d", "2/3", "1/3", 0.25], ["O", "12i", -0.0236, 0.3319, 0.6313]], "relaxed_in": "r²SCAN", "starting_structure": "a guess, made by putting other elements into another crystal's structure, with its cell estimated from like compounds, by learned potentials and a fit to DFT's volumes"}, "values": {"band_gap_eV": 1.66, "gap_type": "indirect, but nearly direct", "least_direct_gap_eV": 1.69, "band_gap_with_spin_orbit_eV": 1.68}, "ground_state": {"method": "r²SCAN", "program": "dft", "energy_above_hull_meV_per_atom": 150, "band_gap_eV": 0.52, "band_gap_with_spin_orbit_eV": 0.54, "magnetic_order": "antiferromagnetic"}, "notes_on_the_results": {"notes": ["The gap with spin–orbit coupling is HSE06's, plus the 0.02 eV that the coupling adds to the gap in r²SCAN on this structure.", "The coupling changes the ground state's gap by at most a third, and on average narrows its direct gaps by under a third of the least one, so the bands are taken not to be inverted by it.", "The remaining notes are on the crystal's structure and ground state.", "A non-collinear magnetic order, of which none was calculated, is likely to be lower.", "In its magnetic order, a distortion shifts atoms by up to 0.01 Å, which is averaged out in the structure that is given.", "The ground state's band edges weren't searched for again with spin–orbit coupling, so its gap with that may be too wide."]}, "run_times": {"this_property": ["HSE06 single point with band energies (36 atoms, 16 k-points, bands at 7 k-points, spin-polarised): 2.1 min on 16 vCPUs (AMD EPYC)."]}}